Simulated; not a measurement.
{"material": "P6₃/mmc K₃Bi(10-11) on I4/mmm K₂HgO₂(101)", "family": "junctions of semiconductors and insulators", "design": {"substrate": "K2HgO2", "film": "K3Bi", "fit": 1}, "method": "One abrupt interface between two stoichiometric slabs in vacuum, at 0 K, with the film strained to the substrate. Indices are on the axes of each space group's standard setting. Each crystal was relaxed beforehand in r²SCAN+rVV10 in VASP. The learned potential PET-MAD ranked its faces and endings, and with D3 chose the arrangement, and but for magnetic metals and some other magnets set the film's thinning and inner displacements and each slab's far face, which DFT holds as they are. r²SCAN+rVV10 in our DFT code (PAW, 480 eV, dipole correction) relaxed up to 6 Å on each side of the interface, and the same atoms of each slab alone, for up to three pairs of endings. The values are those of the pair with the highest work of separation less the cost of its two cuts, which is the potential's less what the bare slabs gain in DFT. Band edges are those of the unstrained bulk crystals in HSE06, plus any spin–orbit shift, lined up by the atoms' potentials in each slab's middle, and followed to the interface along any field there. The spin–orbit shifts of K₃Bi are HSE06's own, on that build. They're how far the whole zone's edges move, against the mean potential, when the coupling is turned on. The spin–orbit shifts of K₂HgO₂ are from r²SCAN in VASP.", "check_against_measurements": {"summary": "The valence offsets were compared with published measurements on 103 pairs, whatever face was measured, and the conduction offsets on 40, many of them derived from measured gaps. They were 0.91 and 0.93 eV off (root mean square). Half of the valence offsets were within 0.38 eV, but 19 missed by over 1 eV, and the worst by 3.9 eV. Sorted afterwards, those with a face that is said to be made neutral by a partly filled plane, or with a warning of a field, did no better than predicting no change, and those with a gap of over 6 eV were about 1.2 eV off. The work and the dipole are unchecked. About a fifth of the library was added after this comparison: most of its magnets, ordered alloys and semimetals, every crystal of over 24 atoms, and those with Pr, Nd or a noble gas.", "properties": {"valence offset": {"bar": "missed, with a mean error in a change of 0.92 eV, against a bar of 0.35 and 1.76 for predicting no change", "least_change_taken_as_resolved": "0.95 eV"}, "conduction offset": {"bar": "missed, with a mean error in a change of 0.70 eV, against a bar of 0.35 and 1.42 for predicting no change", "least_change_taken_as_resolved": "0.95 eV"}}}, "known_limit": "Our DFT code often warns that a k-mesh, which is shifted off Γ, lacks the crystal's symmetry. For 107 bulk crystals with that warning, the HSE06 gaps were within 0.1 eV of VASP's. Its effect on the slabs is untested.", "warnings": ["Nothing tests how far the two crystals would react in time, or whether this interface could be grown. Other faces, endings or oxygen contents can give very different values."], "caution": "Some of these results are doubtful; see the notes after them.", "substrate": {"formula": "K2HgO2", "space_group": "I4/mmm", "lattice_lengths_A": [3.856, 3.856, 13.988], "face": "(101)", "cells_in_the_ending": 1, "outer_planes_before_relaxing": "K, O at 0.7 Å, Hg at 1.2 Å, O at 1.8 Å", "on_the_relaxed_bare_face": "each element's outermost atom lies at a depth of 0.0 Å for K, 0.8 Å for O and 1.1 Å for Hg", "hse06_gap_eV": 3.28, "r2scan_rvv10_gap_without_spin_orbit_coupling_eV": 2.36, "spin_orbit_coupling_included": true, "bare_ionisation_energy_eV": 4.05, "bare_electron_affinity_eV": 0.77}, "film": {"formula": "K3Bi", "space_group": "P6_3/mmc", "lattice_lengths_A": [6.129, 6.129, 10.856], "face": "(10-11)", "cells_in_the_ending": 1, "outer_planes_before_relaxing": "K, K₂ at 0.8 Å, Bi at 1.6 Å, Bi at 2.4 Å", "on_the_relaxed_bare_face": "each element's outermost atom lies at a depth of 0.0 Å for K and 1.5 Å for Bi", "note": "The lattice lengths are the unstrained crystal's, and the bare levels the strained film's.", "hse06_gap_eV": 0.06, "r2scan_rvv10_gap_without_spin_orbit_coupling_eV": 0.44, "spin_orbit_coupling_included": true, "bare_ionisation_energy_eV": 2.06, "bare_electron_affinity_eV": 2.0}, "fit": "2 cells of K₃Bi(10-11) on 5 of K₂HgO₂(101), with [2-1-1-3] along [1-5-1], in 139.9 Å² and 205 atoms; the film is strained by −1.0% and −4.6% in the plane and +2.1% along its normal", "values": {"valence_offset_eV": 3.19, "conduction_offset_eV": -0.03, "work_of_separation_J_per_m2": 0.56, "shortest_distance_across_A": 2.59, "interface_dipole_eV": 1.2, "alignment": "between types I and II, as the two conduction edges are nearly level"}, "standard_errors": {}, "definitions": {"valence_offset_eV": "The film's valence edge less the substrate's.", "conduction_offset_eV": "The film's conduction edge less the substrate's.", "work_of_separation_J_per_m2": "The energy to part the interface into two relaxed slabs, with the film still strained.", "shortest_distance_across_A": "The shortest distance between an atom of the substrate and one of the film.", "interface_dipole_eV": "How far joining raises the film's levels against the substrate's, from where a common vacuum level puts them."}, "search": ["the learned potential PET-MAD, with D3's dispersion, relaxed 32 placings of 2 pairs of endings, and has a work of separation of 0.69 J/m² for this one", "K₂HgO₂ ends, before relaxing and in one cell of its face, in K, O at 0.7 Å, Hg at 1.2 Å, O at 1.8 Å", "K₃Bi ends, before relaxing and in one cell of its face, in K, K₂ at 0.8 Å, Bi at 1.6 Å, Bi at 2.4 Å"], "other_endings": ["in the same DFT with K₃Bi ending in K, K₂ at 1.6 Å, Bi at 2.4 Å, which ranks 0.02 J/m² behind: valence offset +3.17 eV, conduction offset −0.05 eV, dipole +1.14 eV and work of separation 0.58 J/m², with a bare ionisation energy of 2.03 eV for K₃Bi and K–O nearest across (its joined cell's furthest atom, of K, moved 3.15 Å; less sure, for a rearranged joined cell, a rearranged bare slab and the start of a reaction or of mixing)"], "bonding": "shortest distance across 2.59 Å (K–O, the film's atom first); contacts within 1.17 times their covalent radii and 0.7 Å of both atoms' shortest: K–O 7.1 per nm² at 2.59–2.93 Å, K–K 2.1 per nm² at 3.21–3.75 Å, K–Hg 3.6 per nm² at 3.30–3.58 Å, Bi–K 3.6 per nm² at 3.53–3.94 Å", "structure": {"cell_A": [[-9.64, -7.255, 0.0], [9.64, -7.255, 0.0], [0.0, 0.0, 56.0]], "symbols": "K O Hg O K K O Hg O K K O Hg O K K O Hg O K K O Hg O K K O Hg O K K O Hg O K K O Hg O K K O Hg O K K O Hg O K K O Hg O K K O Hg O K K O Hg O K K O Hg O K K O Hg O K K O Hg O K K O Hg O K K O Hg O K K O Hg O K K O Hg O K K O Hg O K K O Hg O K K O Hg O K K O Hg O K K O Hg O K K K K Bi Bi K K K K K K Bi Bi K K K K K K Bi Bi K K K K K K Bi Bi K K K K K K Bi Bi K K K K K K Bi Bi K K K K K K Bi Bi K K K K K K Bi Bi K K K K K K Bi Bi K K K K K K Bi Bi K K K", "substrate_atoms": 125, "positions_from_the_learned_potential_A": [[5.78, -7.34, 7.14], [-5.78, -4.99, 7.94], [3.86, -10.32, 8.24], [3.85, -8.37, 8.61], [-3.85, -5.86, 9.56], [5.78, -8.6, 10.74], [-5.79, -6.09, 11.51], [3.86, -11.44, 12.0], [3.86, -9.52, 12.52], [-3.86, -6.98, 13.22], [5.78, -9.66, 14.49], [-5.78, -7.12, 15.19], [-5.78, -5.21, 15.71], [3.86, -10.55, 16.24], [3.86, -8.01, 16.94], [-3.86, -3.43, 18.2], [5.78, -8.14, 18.9], [-5.78, -6.24, 19.42], [3.84, -11.59, 19.97], [3.83, -9.05, 20.6], [-3.88, -4.49, 21.83], [5.7, -9.18, 22.62], [-5.71, -7.26, 23.12], [-5.82, -5.34, 23.65], [3.82, -10.06, 24.35], [-0.01, -0.08, 7.14], [-1.92, -4.99, 7.94], [-1.93, -3.07, 8.24], [7.7, -8.37, 8.61], [0.0, -5.86, 9.56], [-0.0, -1.34, 10.74], [-1.93, -6.09, 11.51], [-1.93, -4.18, 12.0], [-1.93, -2.27, 12.52], [0.0, -6.98, 13.22], [0.0, -2.4, 14.49], [-1.93, -7.12, 15.19], [-1.93, -5.21, 15.71], [-1.93, -3.29, 16.24], [7.71, -8.01, 16.94], [-0.0, -3.43, 18.2], [-0.0, -0.89, 18.9], [-1.93, -6.24, 19.43], [-1.92, -4.34, 19.99], [-1.95, -1.81, 20.59], [0.02, -4.6, 21.85], [0.08, -2.28, 22.93], [-1.98, -7.33, 23.29], [-2.05, -5.41, 23.77], [-2.14, -2.78, 24.3], [-5.79, -7.34, 7.14], [1.93, -4.99, 7.94], [1.93, -3.07, 8.24], [-7.72, -8.37, 8.61], [3.86, -5.86, 9.56], [-5.79, -8.6, 10.74], [1.93, -6.09, 11.51], [1.93, -4.18, 12.0], [1.93, -2.27, 12.52], [3.86, -6.98, 13.22], [-5.78, -9.66, 14.49], [1.93, -7.12, 15.19], [1.93, -5.21, 15.71], [1.93, -3.29, 16.24], [-7.71, -8.01, 16.94], [3.86, -3.43, 18.2], [-5.78, -8.14, 18.9], [1.94, -6.24, 19.43], [1.94, -4.34, 20.0], [1.96, -1.83, 20.61], [3.86, -4.5, 21.9], [-5.71, -9.18, 22.63], [1.96, -7.3, 23.28], [2.05, -5.39, 23.79], [2.27, -2.8, 24.44], [1.92, -7.34, 7.14], [0.01, -12.25, 7.94], [0.0, -10.32, 8.24], [-0.01, -8.37, 8.61], [-7.71, -5.86, 9.56], [1.93, -8.6, 10.74], [-0.0, -13.35, 11.51], [0.0, -11.44, 12.0], [0.0, -9.52, 12.52], [-7.71, -6.98, 13.22], [1.93, -9.66, 14.49], [-0.0, -14.38, 15.19], [-0.0, -12.46, 15.71], [0.0, -10.55, 16.24], [0.0, -8.01, 16.94], [1.93, -10.68, 18.2], [1.93, -8.14, 18.9], [-0.01, -13.5, 19.44], [-0.03, -11.59, 20.01], [-0.01, -9.04, 20.64], [1.94, -11.78, 21.83], [1.91, -9.21, 22.76], [0.04, -0.32, 23.16], [-0.02, -12.91, 23.56], [0.03, -10.4, 24.17], [-1.94, -7.34, 7.14], [5.79, -4.99, 7.94], [-3.85, -10.32, 8.24], [-3.86, -8.37, 8.61], [7.71, -5.86, 9.56], [-1.93, -8.6, 10.74], [5.78, -6.09, 11.51], [-3.86, -11.44, 12.0], [-3.86, -9.52, 12.52], [7.71, -6.98, 13.22], [-1.93, -9.66, 14.49], [5.78, -7.12, 15.19], [5.78, -5.21, 15.71], [-3.86, -10.55, 16.24], [-3.86, -8.01, 16.94], [-1.93, -10.68, 18.2], [-1.93, -8.14, 18.9], [5.78, -6.25, 19.45], [5.78, -4.35, 20.02], [-3.83, -9.06, 20.61], [-1.96, -11.82, 21.89], [-1.9, -9.25, 22.79], [5.68, -7.3, 23.22], [5.72, -5.45, 23.92], [-3.83, -10.13, 24.36], [-2.58, -10.34, 48.86], [2.02, -9.38, 48.67], [6.45, -8.59, 48.53], [5.08, -5.45, 47.39], [-0.6, -7.83, 46.83], [3.25, -7.75, 45.71], [8.13, -6.44, 46.04], [-2.63, -10.25, 45.01], [1.21, -10.29, 44.41], [5.07, -10.28, 43.49], [5.07, -5.45, 43.5], [-0.73, -12.72, 42.71], [3.12, -7.88, 41.85], [6.97, -7.89, 41.07], [-2.67, -10.32, 41.07], [1.17, -10.33, 40.26], [5.03, -10.33, 39.44], [4.05, -6.72, 38.62], [-0.77, -12.77, 38.63], [-1.74, -9.16, 37.84], [6.93, -7.94, 36.98], [-3.69, -11.59, 36.2], [1.13, -10.38, 36.2], [4.98, -10.4, 35.39], [4.01, -6.77, 34.57], [7.86, -6.78, 33.75], [-1.78, -9.2, 33.76], [2.06, -9.22, 32.97], [-3.73, -11.63, 32.11], [0.12, -11.65, 31.33], [4.94, -10.45, 31.33], [3.93, -6.8, 30.42], [7.85, -6.89, 29.54], [-3.02, -10.64, 28.91], [2.42, -9.22, 28.35], [5.97, -9.35, 27.7], [0.0, -11.49, 27.66], [-1.13, -8.24, 26.96], [3.83, -5.88, 25.91], [7.72, -6.2, 25.61], [-7.4, -6.71, 48.86], [-2.8, -5.75, 48.67], [1.63, -4.96, 48.53], [0.26, -1.82, 47.39], [-5.42, -4.2, 46.83], [-1.57, -4.12, 45.71], [3.31, -2.81, 46.04], [-7.45, -6.63, 45.01], [-3.61, -6.66, 44.41], [0.25, -6.65, 43.49], [0.25, -1.82, 43.5], [-5.55, -9.09, 42.71], [-1.7, -4.25, 41.85], [2.15, -4.27, 41.07], [-7.49, -6.69, 41.07], [-3.65, -6.7, 40.26], [0.21, -6.71, 39.44], [-0.77, -3.09, 38.62], [-5.59, -9.14, 38.63], [-6.56, -5.53, 37.84], [2.11, -4.31, 36.98], [-8.51, -7.96, 36.2], [-3.69, -6.76, 36.2], [0.16, -6.77, 35.39], [-0.81, -3.14, 34.57], [3.04, -3.16, 33.75], [-6.6, -5.58, 33.76], [-2.76, -5.6, 32.97], [-8.55, -8.01, 32.11], [-4.7, -8.02, 31.33], [0.12, -6.82, 31.33], [-0.77, -3.13, 30.15], [2.87, -3.11, 29.51], [-7.4, -6.51, 29.04], [-2.88, -5.57, 28.92], [1.07, -5.75, 28.31], [-4.91, -8.29, 27.29], [-7.67, -6.03, 25.47], [-4.01, -5.45, 25.55], [-0.01, -4.96, 25.29]], "relaxed_positions_A": [[5.78, -7.34, 7.14], [-5.78, -4.99, 7.94], [3.86, -10.32, 8.24], [3.85, -8.37, 8.61], [-3.85, -5.86, 9.56], [5.78, -8.6, 10.74], [-5.79, -6.09, 11.51], [3.86, -11.44, 12.0], [3.86, -9.52, 12.52], [-3.86, -6.98, 13.22], [5.78, -9.66, 14.49], [-5.78, -7.12, 15.19], [-5.78, -5.21, 15.71], [3.86, -10.55, 16.24], [3.86, -8.01, 16.94], [-3.86, -3.43, 18.2], [5.78, -8.14, 18.9], [-5.79, -6.25, 19.41], [3.85, -11.6, 19.91], [3.83, -9.06, 20.64], [-3.88, -4.5, 21.85], [5.72, -9.21, 22.57], [-5.69, -7.28, 23.16], [-5.78, -5.34, 23.61], [3.82, -10.03, 24.38], [-0.01, -0.08, 7.14], [-1.92, -4.99, 7.94], [-1.93, -3.07, 8.24], [7.7, -8.37, 8.61], [0.0, -5.86, 9.56], [-0.0, -1.34, 10.74], [-1.93, -6.09, 11.51], [-1.93, -4.18, 12.0], [-1.93, -2.27, 12.52], [0.0, -6.98, 13.22], [0.0, -2.4, 14.49], [-1.93, -7.12, 15.19], [-1.93, -5.21, 15.71], [-1.93, -3.29, 16.24], [7.71, -8.01, 16.94], [0.0, -3.43, 18.2], [0.0, -0.89, 18.9], [-1.93, -6.25, 19.41], [-1.92, -4.35, 19.93], [-1.94, -1.82, 20.64], [0.02, -4.57, 21.86], [0.08, -2.19, 22.81], [-1.96, -7.3, 23.2], [-2.01, -5.37, 23.65], [-2.1, -2.75, 24.28], [-5.79, -7.34, 7.14], [1.93, -4.99, 7.94], [1.93, -3.07, 8.24], [-7.72, -8.37, 8.61], [3.86, -5.86, 9.56], [-5.79, -8.6, 10.74], [1.93, -6.09, 11.51], [1.93, -4.18, 12.0], [1.93, -2.27, 12.52], [3.86, -6.98, 13.22], [-5.78, -9.66, 14.49], [1.93, -7.12, 15.19], [1.93, -5.21, 15.71], [1.93, -3.29, 16.24], [-7.71, -8.01, 16.94], [3.86, -3.43, 18.2], [-5.78, -8.14, 18.9], [1.94, -6.25, 19.42], [1.94, -4.35, 19.94], [1.98, -1.83, 20.68], [3.87, -4.5, 21.93], [-5.7, -9.19, 22.62], [1.95, -7.28, 23.2], [2.02, -5.36, 23.69], [2.26, -2.76, 24.5], [1.92, -7.34, 7.14], [0.01, -12.25, 7.94], [0.0, -10.32, 8.24], [-0.01, -8.37, 8.61], [-7.71, -5.86, 9.56], [1.93, -8.6, 10.74], [-0.0, -13.35, 11.51], [0.0, -11.44, 12.0], [0.0, -9.52, 12.52], [-7.71, -6.98, 13.22], [1.93, -9.66, 14.49], [0.0, -14.38, 15.19], [0.0, -12.46, 15.71], [0.0, -10.55, 16.24], [0.0, -8.01, 16.94], [1.93, -10.68, 18.2], [1.93, -8.14, 18.9], [-0.01, -13.5, 19.43], [-0.01, -11.6, 19.95], [-0.0, -9.05, 20.67], [1.96, -11.78, 21.86], [1.92, -9.19, 22.69], [0.05, -0.24, 23.1], [0.01, -12.83, 23.51], [0.03, -10.32, 24.22], [-1.94, -7.34, 7.14], [5.79, -4.99, 7.94], [-3.85, -10.32, 8.24], [-3.86, -8.37, 8.61], [7.71, -5.86, 9.56], [-1.93, -8.6, 10.74], [5.78, -6.09, 11.51], [-3.86, -11.44, 12.0], [-3.86, -9.52, 12.52], [7.71, -6.98, 13.22], [-1.93, -9.66, 14.49], [5.78, -7.12, 15.19], [5.78, -5.21, 15.71], [-3.86, -10.55, 16.24], [-3.86, -8.01, 16.94], [-1.93, -10.68, 18.2], [-1.93, -8.14, 18.9], [5.78, -6.25, 19.43], [5.79, -4.35, 19.97], [-3.84, -9.06, 20.66], [-1.96, -11.81, 21.92], [-1.89, -9.22, 22.7], [5.69, -7.31, 23.16], [5.73, -5.44, 23.78], [-3.8, -10.13, 24.34], [-2.59, -10.31, 48.83], [2.01, -9.35, 48.63], [6.44, -8.56, 48.49], [5.07, -5.42, 47.35], [-0.61, -7.8, 46.8], [3.24, -7.72, 45.67], [8.12, -6.41, 46.0], [-2.64, -10.23, 44.98], [1.2, -10.26, 44.37], [5.06, -10.25, 43.46], [5.06, -5.42, 43.46], [-0.74, -12.69, 42.67], [3.11, -7.85, 41.81], [6.96, -7.87, 41.03], [-2.68, -10.29, 41.03], [1.16, -10.3, 40.22], [5.02, -10.31, 39.4], [4.04, -6.69, 38.59], [-0.78, -12.74, 38.59], [-1.75, -9.13, 37.8], [6.92, -7.91, 36.95], [-3.7, -11.56, 36.16], [1.12, -10.35, 36.16], [4.97, -10.37, 35.35], [4.0, -6.74, 34.53], [7.85, -6.75, 33.72], [-1.79, -9.18, 33.72], [2.05, -9.2, 32.93], [-3.74, -11.61, 32.08], [0.11, -11.62, 31.29], [4.93, -10.42, 31.29], [3.88, -6.76, 30.48], [7.86, -6.9, 29.55], [-3.16, -10.69, 28.83], [2.39, -9.21, 28.44], [5.94, -9.27, 27.51], [-0.04, -11.49, 27.64], [-1.19, -8.26, 27.11], [3.82, -5.96, 25.9], [7.68, -6.2, 25.6], [-7.41, -6.68, 48.83], [-2.81, -5.72, 48.63], [1.62, -4.93, 48.49], [0.25, -1.79, 47.35], [-5.43, -4.18, 46.8], [-1.58, -4.1, 45.67], [3.3, -2.78, 46.0], [-7.46, -6.6, 44.98], [-3.62, -6.64, 44.37], [0.24, -6.63, 43.46], [0.24, -1.79, 43.46], [-5.56, -9.07, 42.67], [-1.71, -4.22, 41.81], [2.14, -4.24, 41.03], [-7.5, -6.66, 41.03], [-3.66, -6.68, 40.22], [0.2, -6.68, 39.4], [-0.78, -3.06, 38.59], [-5.6, -9.11, 38.59], [-6.57, -5.5, 37.8], [2.1, -4.29, 36.95], [-8.52, -7.93, 36.16], [-3.7, -6.73, 36.16], [0.15, -6.74, 35.35], [-0.82, -3.12, 34.53], [3.03, -3.13, 33.72], [-6.61, -5.55, 33.72], [-2.77, -5.57, 32.93], [-8.56, -7.98, 32.08], [-4.71, -8.0, 31.29], [0.11, -6.79, 31.29], [-0.76, -3.13, 30.15], [2.82, -3.06, 29.44], [-7.39, -6.48, 29.03], [-2.92, -5.5, 28.88], [1.06, -5.79, 28.25], [-4.98, -8.24, 27.07], [-7.64, -5.97, 25.47], [-3.96, -5.37, 25.5], [-0.01, -4.99, 25.26]], "largest_force_eV_per_A": 0.034}, "notes_on_the_results": {"warnings": ["Spin–orbit coupling may close or invert K₃Bi's gap, so its edges may be out by a few tenths of an eV.", "The joined cell has rearranged, moving an atom of K in K₃Bi by 3.8 Å, and another search could end elsewhere.", "The comparison with measurements had no search of the whole zone, and took every spin–orbit shift from r²SCAN, so it doesn't test how the edges of K₃Bi are found here."]}, "run_times": ["structure search with the learned potential PET-MAD and D3 (205 atoms): 438 s on 16 vCPUs (AMD EPYC).", "r²SCAN+rVV10 potentials and edges of a bulk crystal in our DFT code, 2 runs (5 to 8 atoms): 7 to 8 s each on 16 vCPUs (AMD EPYC).", "HSE06 band edges of a bulk crystal in our DFT code, 2 runs (5 to 8 atoms): 10 to 17 s each on 16 vCPUs (AMD EPYC).", "r²SCAN+rVV10 relaxation of a slab in our DFT code, 4 runs (80 to 205 atoms): 141 to 2,189 s each on 16 vCPUs (Intel Xeon).", "r²SCAN+rVV10 single point of a slab in our DFT code, 4 runs (80 to 205 atoms): 85 to 368 s each on 16 vCPUs (AMD EPYC, Intel Xeon).", "r²SCAN+rVV10 relaxation of a slab in our DFT code (80 atoms): 324 s on 16 vCPUs (Intel Xeon).", "r²SCAN+rVV10 single point of a slab in our DFT code (80 atoms): 249 s on 16 vCPUs (Intel Xeon).", "HSE06 band edges of K₂HgO₂, at listed points and over the zone, in our DFT code (5 atoms): 9 s on 16 vCPUs (AMD EPYC).", "HSE06 band edges of K₃Bi, at listed points and over the zone, in our DFT code (8 atoms): 13 s on 16 vCPUs (Intel Xeon).", "HSE06 band edges of K₃Bi over the zone, without and with spin–orbit coupling, each started from r²SCAN, in our DFT code (8 atoms): 55 s on 16 vCPUs (Intel Xeon)."]}